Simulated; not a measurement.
{"formula": "Ag2As2O7", "space_group": "C2/c", "property": "magnetic ground state among collinear orders", "method": {"name": "r²SCAN", "program": "dft", "known_error": "On insulators without a U in our tests, it told rightly whether a magnet has a net moment or is an antiferromagnet in 124 of 135, missed measured ordered moments by 0.4 μB on average, and gave an order to 9 of 22 that really have none. Its competing phases and elements may have used any of our builds. Put on one zero, their energies agreed within 0.13 meV per atom in nine of ten, but about one magnetic run in fifty ended in another state."}, "notes": ["The moments are spins alone, and a site's is that within a sphere whose radius is about 0.4 of its atom's shortest bond.", "A label such as O2 counts that element's sites, in the structure's order."], "caution": "Some of these results are doubtful; see the notes after them.", "structure": {"cell": {"a": 7.799, "b": 8.917, "c": 10.066, "beta": 114.62}, "sites": [["Ag", "8f", 0.2151, 0.057, 0.4909], ["As", "8f", 0.2228, 0.2553, 0.7886], ["O", "4e", 0, 0.666, 0.25], ["O", "8f", 0.1315, 0.1336, 0.0792], ["O", "8f", 0.2374, 0.0731, 0.8269], ["O", "8f", 0.2478, 0.2446, 0.3702]], "relaxed_in": "r²SCAN", "starting_structure": "a guess, made by putting other elements into another crystal's structure, and relaxing or resizing it with learned potentials"}, "values": {"magnetic_order": "antiferromagnetic", "kind_of_order_is_decided_in_this_method": true, "net_moment_μB_per_formula_unit": 0.0, "site_moments_μB": {"Ag": [0.39, -0.39], "O2": [0.07, -0.07], "O3": [0.08, -0.08]}, "list_of_orders": [{"order": "the ground state's order (spins opposed in all of the Ag–Ag pairs at 3.50 Å, none at 3.56 Å and none at 4.58 Å)", "energy_meV_per_magnetic_atom": -46}, {"order": "spins opposed in all of the Ag–Ag pairs at 3.50 Å, all at 3.56 Å and all at 4.58 Å", "energy_meV_per_magnetic_atom": -45}, {"order": "spins opposed in all of the Ag–Ag pairs at 3.50 Å, none at 3.56 Å and all at 4.58 Å", "energy_meV_per_magnetic_atom": -11.5}, {"order": "spins opposed in all of the Ag–Ag pairs at 3.50 Å, all at 3.56 Å and none at 4.58 Å", "energy_meV_per_magnetic_atom": -11.4}, {"order": "no moments", "energy_meV_per_magnetic_atom": 0}]}, "ground_state": {"method": "r²SCAN", "program": "dft", "energy_above_hull_meV_per_atom": 48}, "notes_on_the_results": {"notes": ["By their coarse meshes of k-points, the list's energies can be several meV off.", "Spins are opposed in all of the Ag–Ag pairs at 3.48 Å and in none at 3.58 Å. The spins form (010) layers 1.0 to 3.4 Å apart, two up and two down.", "This is the lowest state found from 12 collinear starts. The list's distances and energies, per Ag, are from rougher runs with fewer k-points, on the structure relaxed from parallel spins. With the two compared states relaxed and with the full k-points, this state lies 51 meV per Ag below the state without moments. The list leaves out further states, from +25 up. In the list, the state at 0 is a metal.", "Without a U, the gap in r²SCAN of a compound with moments on an open d shell can be several times too narrow."]}}